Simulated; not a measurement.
{"series": "The (33-62) twin boundary in WC type crystals", "what_changes": "the crystal", "about": "These values are gathered from the members' own records, and the series may have further members that aren't given here. A pair of members is compared in the methods that have both. The methods disagree on it if two put it in opposite orders, each by more than any stated margin, and it's otherwise too close to tell if one is within that margin. Signs are counted likewise. A percentage is null where the mean size is within the margin. Agreement between methods doesn't show that they're right.", "quantities": [{"quantity": "the boundary's energy, in J/m²", "methods_and_checks": [{"for": ["MoP", "WC"], "about": "DFT at 0 K in the DFT code, on the lowest form that a search with potentials found, but for any that was set aside. r²SCAN relaxed it, and PBEsol and RPBE are single points, scaled to their own bulk volumes. The boundary has the crystal's own composition. The parted faces keep the boundary's repeat, with no larger reconstruction, and may keep part of the boundary. A larger repeat or a further search may find a weaker cut. Our energies of conducting compounds' boundaries have no lab check, as we found no usable measurement."}, {"for": ["TaN"], "about": "DFT at 0 K in the DFT code, on the lowest form that a search with potentials found, but for any that was set aside. r²SCAN relaxed it, and PBEsol and RPBE are single points, scaled to their own bulk volumes. The boundary has the crystal's own composition. The parted faces keep the boundary's repeat, or a small multiple of it, with no larger reconstruction, and may keep part of the boundary. A larger repeat or a further search may find a weaker cut. Our energies of conducting compounds' boundaries have no lab check, as we found no usable measurement."}], "members": [{"member": "MoP", "r²SCAN": 1.814, "PBEsol": 1.839, "RPBE": 1.628}, {"member": "TaN", "r²SCAN": 2.884, "PBEsol": 2.898, "RPBE": 2.423}, {"member": "WC", "r²SCAN": 4.068, "PBEsol": 4.129, "RPBE": 3.742}], "agreement": {"margin": 0.02, "all methods": {"on_each_member's_sign": {"agree": 3, "disagree": 0}, "on_each_pair's_order": {"agree": 3, "disagree": 0}}, "PBEsol against r²SCAN": {"on_each_member's_sign": {"agree": 3, "disagree": 0}, "on_each_pair's_order": {"agree": 3, "disagree": 0}, "mean_difference": 0.0333, "mean_absolute_difference_as_percent_of_the_mean_size": 1.1, "mean_absolute_difference_in_changes_between_members_as_percent_of_their_mean_size": 2.1}, "RPBE against r²SCAN": {"on_each_member's_sign": {"agree": 3, "disagree": 0}, "on_each_pair's_order": {"agree": 3, "disagree": 0}, "mean_difference": -0.324, "mean_absolute_difference_as_percent_of_the_mean_size": 11.1, "mean_absolute_difference_in_changes_between_members_as_percent_of_their_mean_size": 12.2}}}, {"quantity": "the work of separation, in J/m²", "methods_and_checks": [{"for": ["MoP", "WC"], "about": "DFT at 0 K in the DFT code, on the lowest form that a search with potentials found, but for any that was set aside. r²SCAN relaxed it, and PBEsol and RPBE are single points, scaled to their own bulk volumes. The boundary has the crystal's own composition. The parted faces keep the boundary's repeat, with no larger reconstruction, and may keep part of the boundary. A larger repeat or a further search may find a weaker cut. Our energies of conducting compounds' boundaries have no lab check, as we found no usable measurement."}, {"for": ["TaN"], "about": "DFT at 0 K in the DFT code, on the lowest form that a search with potentials found, but for any that was set aside. r²SCAN relaxed it, and PBEsol and RPBE are single points, scaled to their own bulk volumes. The boundary has the crystal's own composition. The parted faces keep the boundary's repeat, or a small multiple of it, with no larger reconstruction, and may keep part of the boundary. A larger repeat or a further search may find a weaker cut. Our energies of conducting compounds' boundaries have no lab check, as we found no usable measurement."}], "members": [{"member": "MoP", "r²SCAN": 3.21, "PBEsol": 3.66, "RPBE": 2.7}, {"member": "TaN", "r²SCAN": 4.07, "PBEsol": 4.28, "RPBE": 3.37}, {"member": "WC", "r²SCAN": 4.62, "PBEsol": 4.9, "RPBE": 3.86}], "agreement": {"margin": 0.04, "all methods": {"on_each_member's_sign": {"agree": 3, "disagree": 0}, "on_each_pair's_order": {"agree": 3, "disagree": 0}}, "PBEsol against r²SCAN": {"on_each_member's_sign": {"agree": 3, "disagree": 0}, "on_each_pair's_order": {"agree": 3, "disagree": 0}, "mean_difference": 0.313, "mean_absolute_difference_as_percent_of_the_mean_size": 7.9, "mean_absolute_difference_in_changes_between_members_as_percent_of_their_mean_size": 17.0}, "RPBE against r²SCAN": {"on_each_member's_sign": {"agree": 3, "disagree": 0}, "on_each_pair's_order": {"agree": 3, "disagree": 0}, "mean_difference": -0.657, "mean_absolute_difference_as_percent_of_the_mean_size": 16.6, "mean_absolute_difference_in_changes_between_members_as_percent_of_their_mean_size": 17.7}}}, {"quantity": "the excess volume, in Å³/Å²", "methods_and_checks": [{"for": ["MoP", "WC"], "about": "DFT at 0 K in the DFT code, on the lowest form that a search with potentials found, but for any that was set aside. r²SCAN relaxed it, and PBEsol and RPBE are single points, scaled to their own bulk volumes. The boundary has the crystal's own composition. The parted faces keep the boundary's repeat, with no larger reconstruction, and may keep part of the boundary. A larger repeat or a further search may find a weaker cut. Our energies of conducting compounds' boundaries have no lab check, as we found no usable measurement."}, {"for": ["TaN"], "about": "DFT at 0 K in the DFT code, on the lowest form that a search with potentials found, but for any that was set aside. r²SCAN relaxed it, and PBEsol and RPBE are single points, scaled to their own bulk volumes. The boundary has the crystal's own composition. The parted faces keep the boundary's repeat, or a small multiple of it, with no larger reconstruction, and may keep part of the boundary. A larger repeat or a further search may find a weaker cut. Our energies of conducting compounds' boundaries have no lab check, as we found no usable measurement."}], "members": [{"member": "MoP", "r²SCAN": 0.26}, {"member": "TaN", "r²SCAN": 0.61}, {"member": "WC", "r²SCAN": 0.29}]}]}